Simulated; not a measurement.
{"series": "Reactions with Si(CH3)3(N(CH3)2) in the gas: exchange of ligands, by its Si–N(CH3)2, at a precursor's CH3", "what_changes": "the precursor, which may be a fragment of one or the product of its earlier exchanges, and may never have been made", "about": "These values are gathered from the members' own records, and the series may have further members that aren't given here. A pair of members is compared in the methods that have both. The methods disagree on it if two put it in opposite orders, each by more than any stated margin, and it's otherwise too close to tell if one is within that margin. Signs are counted likewise. A percentage is null where the mean size is within the margin. Agreement between methods doesn't show that they're right.", "quantities": [{"quantity": "the reaction's enthalpy at 298 K, in kJ/mol", "methods_and_checks": ["Single points in def2-TZVPD in PySCF, on ωB97X-D3(BJ) structures (or in a few cases ωB97X-V's) that the learned potential OrbMol-v2 proposed, with harmonic thermal terms. Each is one reaction of free molecules in the gas, which was listed by rule, and the pair may react faster in another way. Against measurements on small molecules, ωB97M-V missed three of our five marks. Its reaction enthalpies are off by 7 kJ/mol on average (8%) in 27 cases with no transition metal, which passed, and by 20 (24%) in 14 with one, which missed. Its 16 rates of abstraction are off threefold on average, which passed. Its 12 other rates are off twentyfold, and their changes between like cases by 106%, which missed. The worst are its only two of transition metals: Ti(NMe2)4 with NH3 is ten million times too slow, for no known reason, and Fe(CO)4 with H2, which changes spin, 20,000 times too fast. Its 20 activation energies are off by 7 kJ/mol (42%), which missed. In that order CCSD(T), which lacks that Ti case, is off by 6%, 16%, elevenfold, eightfold and 21%. Four more cases have no calculated rate. Nearly all the rates are of silanes and germanes, and none is of Mo, W, Ru, Rh or Ir, nor of an exchange between centres, a silylation, an addition to an oxo or a transfer of O."], "members": [{"member": "Al(CH3)2Cl + Si(CH3)3(N(CH3)2) → Al(N(CH3)2)(CH3)Cl + Si(CH3)4", "ωB97M-V": -34.9, "PW6B95-D3(BJ)": -37.3, "PBE0-D3(BJ)": -36.9, "r²SCAN-D4": -39.2}, {"member": "AlH(CH3)2 + Si(CH3)3(N(CH3)2) → AlH(N(CH3)2)(CH3) + Si(CH3)4", "ωB97M-V": -42.1, "PW6B95-D3(BJ)": -44.7, "PBE0-D3(BJ)": -44.2, "r²SCAN-D4": -46.9}, {"member": "B(CH3)3 + Si(CH3)3(N(CH3)2) → B(CH3)2(N(CH3)2) + Si(CH3)4", "ωB97M-V": -72.2, "PW6B95-D3(BJ)": -76.4, "PBE0-D3(BJ)": -74.9, "r²SCAN-D4": -72.9}, {"member": "Ga(CH3)3 + Si(CH3)3(N(CH3)2) → Ga(N(CH3)2)(CH3)2 + Si(CH3)4", "ωB97M-V": -9.1, "PW6B95-D3(BJ)": -11.8, "PBE0-D3(BJ)": -12.5, "r²SCAN-D4": -16.0}, {"member": "In(CH3)3 + Si(CH3)3(N(CH3)2) → In(N(CH3)2)(CH3)2 + Si(CH3)4", "ωB97M-V": 13.5, "PW6B95-D3(BJ)": 10.6, "PBE0-D3(BJ)": 9.5, "r²SCAN-D4": 5.7}, {"member": "SiH(CH3)3 + Si(CH3)3(N(CH3)2) → SiH(CH3)2(N(CH3)2) + Si(CH3)4", "ωB97M-V": 1.0, "PW6B95-D3(BJ)": 0.7, "PBE0-D3(BJ)": 0.5, "r²SCAN-D4": 0.8}, {"member": "Sn(CH3)4 + Si(CH3)3(N(CH3)2) → Sn(N(CH3)2)(CH3)3 + Si(CH3)4", "ωB97M-V": 38.0, "PW6B95-D3(BJ)": 37.6, "PBE0-D3(BJ)": 36.0, "r²SCAN-D4": 34.5}], "agreement": {"margin": 4.0, "all methods": {"on_each_member's_sign": {"agree": 6, "disagree": 0, "too_close_to_tell": 1}, "on_each_pair's_order": {"agree": 21, "disagree": 0}}, "PW6B95-D3(BJ) against ωB97M-V": {"on_each_member's_sign": {"agree": 6, "disagree": 0, "too_close_to_tell": 1}, "on_each_pair's_order": {"agree": 21, "disagree": 0}, "mean_difference": -2.21, "mean_absolute_difference_as_percent_of_the_mean_size": 7.4, "mean_absolute_difference_in_changes_between_members_as_percent_of_their_mean_size": 3.6}, "PBE0-D3(BJ) against ωB97M-V": {"on_each_member's_sign": {"agree": 6, "disagree": 0, "too_close_to_tell": 1}, "on_each_pair's_order": {"agree": 21, "disagree": 0}, "mean_difference": -2.39, "mean_absolute_difference_as_percent_of_the_mean_size": 7.9, "mean_absolute_difference_in_changes_between_members_as_percent_of_their_mean_size": 2.9}, "r²SCAN-D4 against ωB97M-V": {"on_each_member's_sign": {"agree": 6, "disagree": 0, "too_close_to_tell": 1}, "on_each_pair's_order": {"agree": 21, "disagree": 0}, "mean_difference": -4.03, "mean_absolute_difference_as_percent_of_the_mean_size": 13.4, "mean_absolute_difference_in_changes_between_members_as_percent_of_their_mean_size": 7.6}}}, {"quantity": "the enthalpy of the fastest path's highest saddle over the free reactants at 298 K, in kJ/mol", "methods_and_checks": ["Single points in def2-TZVPD in PySCF, on ωB97X-D3(BJ) structures (or in a few cases ωB97X-V's) that the learned potential OrbMol-v2 proposed, with harmonic thermal terms. Each is one reaction of free molecules in the gas, which was listed by rule, and the pair may react faster in another way. Against measurements on small molecules, ωB97M-V missed three of our five marks. Its reaction enthalpies are off by 7 kJ/mol on average (8%) in 27 cases with no transition metal, which passed, and by 20 (24%) in 14 with one, which missed. Its 16 rates of abstraction are off threefold on average, which passed. Its 12 other rates are off twentyfold, and their changes between like cases by 106%, which missed. The worst are its only two of transition metals: Ti(NMe2)4 with NH3 is ten million times too slow, for no known reason, and Fe(CO)4 with H2, which changes spin, 20,000 times too fast. Its 20 activation energies are off by 7 kJ/mol (42%), which missed. In that order CCSD(T), which lacks that Ti case, is off by 6%, 16%, elevenfold, eightfold and 21%. Four more cases have no calculated rate. Nearly all the rates are of silanes and germanes, and none is of Mo, W, Ru, Rh or Ir, nor of an exchange between centres, a silylation, an addition to an oxo or a transfer of O."], "members": [{"member": "Al(CH3)2Cl + Si(CH3)3(N(CH3)2) → Al(N(CH3)2)(CH3)Cl + Si(CH3)4", "ωB97M-V": 51.6, "PW6B95-D3(BJ)": 45.1, "PBE0-D3(BJ)": 48.1, "r²SCAN-D4": 48.8}, {"member": "AlH(CH3)2 + Si(CH3)3(N(CH3)2) → AlH(N(CH3)2)(CH3) + Si(CH3)4", "ωB97M-V": 54.4, "PW6B95-D3(BJ)": 47.9, "PBE0-D3(BJ)": 51.0, "r²SCAN-D4": 50.3}, {"member": "B(CH3)3 + Si(CH3)3(N(CH3)2) → B(CH3)2(N(CH3)2) + Si(CH3)4", "ωB97M-V": 134.2, "PW6B95-D3(BJ)": 131.5, "PBE0-D3(BJ)": 135.5, "r²SCAN-D4": 138.9}, {"member": "Ga(CH3)3 + Si(CH3)3(N(CH3)2) → Ga(N(CH3)2)(CH3)2 + Si(CH3)4", "ωB97M-V": 103.9, "PW6B95-D3(BJ)": 101.5, "PBE0-D3(BJ)": 103.9, "r²SCAN-D4": 100.5}, {"member": "In(CH3)3 + Si(CH3)3(N(CH3)2) → In(N(CH3)2)(CH3)2 + Si(CH3)4", "ωB97M-V": 114.4, "PW6B95-D3(BJ)": 113.1, "PBE0-D3(BJ)": 117.2, "r²SCAN-D4": 113.6}, {"member": "SiH(CH3)3 + Si(CH3)3(N(CH3)2) → SiH(CH3)2(N(CH3)2) + Si(CH3)4", "ωB97M-V": 221.1, "PW6B95-D3(BJ)": 217.9, "PBE0-D3(BJ)": 225.0, "r²SCAN-D4": 228.4}, {"member": "Sn(CH3)4 + Si(CH3)3(N(CH3)2) → Sn(N(CH3)2)(CH3)3 + Si(CH3)4", "ωB97M-V": 199.6, "PW6B95-D3(BJ)": 196.8, "PBE0-D3(BJ)": 204.4, "r²SCAN-D4": 201.1}], "agreement": {"margin": 4.0, "all methods": {"on_each_member's_sign": {"agree": 7, "disagree": 0}, "on_each_pair's_order": {"agree": 20, "disagree": 0, "too_close_to_tell": 1}}, "PW6B95-D3(BJ) against ωB97M-V": {"on_each_member's_sign": {"agree": 7, "disagree": 0}, "on_each_pair's_order": {"agree": 20, "disagree": 0, "too_close_to_tell": 1}, "mean_difference": -3.63, "mean_absolute_difference_as_percent_of_the_mean_size": 2.9, "mean_absolute_difference_in_changes_between_members_as_percent_of_their_mean_size": 2.9}, "PBE0-D3(BJ) against ωB97M-V": {"on_each_member's_sign": {"agree": 7, "disagree": 0}, "on_each_pair's_order": {"agree": 20, "disagree": 0, "too_close_to_tell": 1}, "mean_difference": 0.843, "mean_absolute_difference_as_percent_of_the_mean_size": 2.2, "mean_absolute_difference_in_changes_between_members_as_percent_of_their_mean_size": 5.1}, "r²SCAN-D4 against ωB97M-V": {"on_each_member's_sign": {"agree": 7, "disagree": 0}, "on_each_pair's_order": {"agree": 20, "disagree": 0, "too_close_to_tell": 1}, "mean_difference": 0.343, "mean_absolute_difference_as_percent_of_the_mean_size": 2.8, "mean_absolute_difference_in_changes_between_members_as_percent_of_their_mean_size": 6.6}}}]}